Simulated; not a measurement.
{"formula": "MgAl4S7", "space_group": "Pmn2_1", "property": "band gap", "method": {"name": "HSE06, without phonons or spin–orbit coupling, but for the values that name the coupling", "program": "dft", "known_error": "In our tests on crystals other than halides to which it gave 4 to 6 eV, HSE06 missed 14 measured band gaps by 0.4 eV on average, nearly always too narrow, and 28 edges of absorption by as much, either way."}, "notes": ["HSE06's band edges were sought on its k-mesh, at points where the ground state's bands lie at or near their edges, and where its own levels pointed to a narrower gap. So a place that symmetry doesn't fix is usually taken from those bands, and is only rough.", "Coordinates of k are in the reciprocal axes of the conventional cell."], "structure": {"cell": {"a": 15.02, "b": 6.208, "c": 6.127}, "sites": [["Mg", "2a", 0, 0.0545, 0], ["Al", "4b", 0.1195, 0.6416, 0.1253], ["Al", "4b", 0.2465, 0.8507, 0.637], ["S", "2a", 0, 0.7845, 0.2869], ["S", "4b", 0.1146, 0.7602, 0.7809], ["S", "4b", 0.1187, 0.2899, 0.2061], ["S", "4b", 0.2436, 0.8026, 0.2633]], "relaxed_in": "r²SCAN", "starting_structure": "a guess, made by putting other elements into another crystal's structure, and relaxing or resizing it with learned potentials"}, "values": {"band_gap_eV": 4.06, "gap_type": "indirect, but nearly direct", "valence_top_at": "near k = (0, 0.27, 0)", "conduction_bottom_at": "Γ", "least_direct_gap_eV": 4.08, "least_direct_gap_at": "Γ", "band_gap_with_spin_orbit_eV": 4.06}, "ground_state": {"method": "r²SCAN", "program": "dft", "energy_above_hull_meV_per_atom": 83, "band_gap_eV": 3.58, "magnetic_order": "none"}, "notes_on_the_results": {"notes": ["At their nearest, the two edges' k-points lie 0.27 Å⁻¹ apart.", "Spin–orbit coupling doesn't change the gap in r²SCAN on this structure, and so is taken not to change HSE06's."]}, "run_times": {"this_property": ["HSE06 single point with band energies (24 atoms, 12 k-points, bands at 10 k-points): 34 s on 16 vCPUs (AMD EPYC).", "r²SCAN+SOC single point with band energies (24 atoms, 18 k-points, with a search for the band edges over many further k-points): 2.1 min on 16 vCPUs (AMD EPYC).", "Together these used 43 vCPU-minutes.", "Of these, the runs added for a study of the band edges with spin–orbit coupling (methods run: r²SCAN+SOC) used 34 vCPU-minutes.", "A calculation may also rest on runs that weren't added for it."]}}